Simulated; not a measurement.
{"subject": "Diffusion of the Mo vacancy along the coincidence interface of tetragonal MoSi2(110) with TiN(001)", "series": ["Vacancies, alone or with a guest, diffusing along the coincidence interface of tetragonal MoSi2(110) with TiN(001), in which the moving element changes", "Diffusion of the Mo vacancy along interfaces of MoSi2 (C11b), in which the liner or cap changes"], "method": "Plane-wave PAW r²SCAN, at a cutoff of 510 eV, with no spin–orbit coupling, zero-point energy, tunnelling or entropy. The periodic cell has 204 sites and one defect, 9.0 Å from its images. Its size is fixed, as are the atoms at its second interface, 13.7 Å away through the MoSi2 and 9.2 Å on the other side. The perfect crystal's cell has 81 sites, and meshes that are about as dense. A learned potential proposed the defect's forms and the hops between them, some of several atoms at once, from 4.5 Å into the MoSi2, where heights are negative, to 1.0 Å beyond the interface. An optimiser of ours then relaxed on r²SCAN's forces the forms that might be lowest, and the forms and saddles of the lowest routes, aiming at 0.03 eV/Å, on 4 k-points and with a Gaussian smearing of 0.25 eV. Those runs had no spin. Hops in which atoms pass from site to site in a ring round the cell, or that take an antisite about half its width from the rest of the defect, were left out. Each relaxed hop was traced from end to end, in steps that move no atom by more than about 1 Å, so a short one may have no points but its ends and its top. No frequencies were calculated. Each energy is a single point on 22 k-points, with a search for lower electronic states, extrapolated from a smearing of 0.15 eV. There the program solves a few k-points and interpolates to the rest, and the search's trials take a coarser mesh. The other methods are such single points on r²SCAN's deciding structures, on 22 k-points, scaled to their own volume of MoSi2: PBEsol (480 eV, lengths × 0.9978) and RPBE (480 eV, lengths × 1.0101). Lengths, charges and moments are r²SCAN's. A route is a chain of hops that carries the defect on without end, at least partly along the named direction, and its migration barrier is its highest point over that defect's lowest form. Either element could hop into the vacancy, making antisites near it (up to three in the search's starts), so the defect is any such group that lacks one Mo atom, and it travels whole. Routes that need a second vacancy are left out. The clean interface has the crystal's composition, and a strongly bound defect may mean that a real one doesn't. Each migration barrier counts from the lowest state in its own cell, so where the interface binds the mover it can have a higher one than the crystal and still carry more.", "known_errors": "In random cases without a gap, a second search, twice as hard and on another potential, changed the easiest direction's value by 0.03 eV on average (2% of the mean value), and by over 0.1 eV in 4 of 32, and the other direction's by 0.02 eV on average (1% of the mean value), and by over 0.1 eV in 3 of 32. In tests, mostly of metals' grain boundaries, a new search in a cell of about twice the area changed the easiest direction's value by 0.15 eV on average (8% of the mean value), and by over 0.1 eV in 7 of 12, and the other direction's by 0.13 eV on average (6% of the mean value), and by over 0.1 eV in 3 of 11. One ordered boundary or interface at 0 K isn't a real one, which is more disordered and has many routes. ", "lab_check": "This sort missed its lab check, of activation energies along wires' interfaces. Differences between liners or caps were off by 0.39 eV, or 128% of their measured size. Real liners and caps are often amorphous, and ours are crystals.", "clean_interface": {"method": "r²SCAN", "surface_cells_of_wire_and_partner": [6, 12], "angle_between_their_shortest_lattice_vectors_deg": 1.7, "wire_strain_percent": 0, "partner_principal_strains_percent": [2.7, -3.8], "wire_thickness_A": 13.7, "partner_thickness_A": 9.2, "wire_atoms_in_a_full_layer": 18, "wire_atoms_added_at_the_interface": 0, "wires_outer_layers": [{"atoms": 18, "spacing_from_the_partners_first_layer_A": 2.57}], "pairs_across_the_interface": {"Mo-N": {"shortest_A": 2.45, "within_2.7_A": {"pairs_per_nm2": 3.8, "mean_A": 2.54}}, "Mo-Ti": {"shortest_A": 2.78, "within_3.77_A": {"pairs_per_nm2": 16.9, "mean_A": 3.21}}, "Si-N": {"shortest_A": 2.71}, "Si-Ti": {"shortest_A": 2.65, "within_3.25_A": {"pairs_per_nm2": 18.8, "mean_A": 2.9}}}, "work_of_separation_J_m2": 1.18, "work_of_parting_one_layer_within_the_wire_J_m2": 3.23, "found_by": "learned potentials' searches over translations and the number of the wire's formula units, with the lowest forms relaxed in r²SCAN. The orientation and termination were chosen, and the interface was kept sharp."}, "in_the_perfect_crystal": [{"defect": "the Mo vacancy", "searched": {"PET-MAD": {"starts": 284, "forms": 222, "paths": 147}, "r²SCAN": {"forms": 8, "paths": 6, "further_tops_looked_at": 8}}, "forms": [{"form": "A", "emptiest_Mo_site_before_it_was_emptied": {"neighbours_A": {"Si": [2.6, 2.6, 2.6, 2.6, 2.6, 2.6, 2.6, 2.6, 2.62, 2.62], "Mo": [3.2, 3.2, 3.2, 3.2]}, "next_atom_beyond_those_A": 4.14, "Voronoi_volume_A3": 13.3}, "nearest_atom_to_that_site_now_A": 2.54, "over_the_lowest_form_eV": {"r²SCAN": 0.0}}, {"form": "B", "antisites": ["Si on Mo, 2.6 Å from the empty site"], "element_of_the_empty_site": "Si", "emptiest_Si_site_before_it_was_emptied": {"neighbours_A": {"Si": [2.58, 2.63, 2.63, 2.63, 2.63, 3.2, 3.2, 3.2, 3.2], "Mo": [2.6, 2.6, 2.6, 2.6, 2.62]}, "next_atom_beyond_those_A": 4.11, "Voronoi_volume_A3": 13.4}, "nearest_atom_to_that_site_now_A": 2.43, "over_the_lowest_form_eV": {"r²SCAN": 2.74}}, {"form": "C", "antisites": ["Si on Mo, 5.2 Å from the empty site"], "element_of_the_empty_site": "Si", "emptiest_Si_site_before_it_was_emptied": {"neighbours_A": {"Si": [2.58, 2.63, 2.63, 2.63, 2.63, 3.2, 3.2, 3.2, 3.2], "Mo": [2.6, 2.6, 2.6, 2.6, 2.62]}, "next_atom_beyond_those_A": 4.11, "Voronoi_volume_A3": 13.4}, "nearest_atom_to_that_site_now_A": 1.96, "over_the_lowest_form_eV": {"r²SCAN": 2.91}}, {"form": "D", "antisites": ["Si on Mo, 4.1 Å from the empty site"], "element_of_the_empty_site": "Si", "emptiest_Si_site_before_it_was_emptied": {"neighbours_A": {"Si": [2.58, 2.63, 2.63, 2.63, 2.63, 3.2, 3.2, 3.2, 3.2], "Mo": [2.6, 2.6, 2.6, 2.6, 2.62]}, "next_atom_beyond_those_A": 4.11, "Voronoi_volume_A3": 13.4}, "nearest_atom_to_that_site_now_A": 2.43, "over_the_lowest_form_eV": {"r²SCAN": 3.08}}, {"form": "E", "antisites": ["Si on Mo, 5.2 Å from the empty site"], "element_of_the_empty_site": "Si", "emptiest_Si_site_before_it_was_emptied": {"neighbours_A": {"Si": [2.58, 2.63, 2.63, 2.63, 2.63, 3.2, 3.2, 3.2, 3.2], "Mo": [2.6, 2.6, 2.6, 2.6, 2.62]}, "next_atom_beyond_those_A": 4.11, "Voronoi_volume_A3": 13.4}, "nearest_atom_to_that_site_now_A": 2.47, "over_the_lowest_form_eV": {"r²SCAN": 3.1}}, {"form": "F", "antisites": ["Si on Mo, 5.2 Å from the empty site"], "element_of_the_empty_site": "Si", "emptiest_Si_site_before_it_was_emptied": {"neighbours_A": {"Si": [2.58, 2.63, 2.63, 2.63, 2.63, 3.2, 3.2, 3.2, 3.2], "Mo": [2.6, 2.6, 2.6, 2.6, 2.62]}, "next_atom_beyond_those_A": 4.11, "Voronoi_volume_A3": 13.4}, "nearest_atom_to_that_site_now_A": 2.29, "over_the_lowest_form_eV": {"r²SCAN": 3.38}}, {"form": "G", "antisites": ["Si on Mo, 3.2 Å from the empty site"], "atoms_between_sites": ["Mo"], "element_of_the_empty_site": "Mo", "emptiest_Mo_site_before_it_was_emptied": {"neighbours_A": {"Si": [2.6, 2.6, 2.6, 2.6, 2.6, 2.6, 2.6, 2.6, 2.62, 2.62], "Mo": [3.2, 3.2, 3.2, 3.2]}, "next_atom_beyond_those_A": 4.14, "Voronoi_volume_A3": 13.3}, "nearest_atom_to_that_site_now_A": 1.99, "over_the_lowest_form_eV": {"r²SCAN": 4.78}}, {"form": "H", "antisites": ["Si on Mo, 2.6 Å from the empty site", "Si on Mo, 2.6 Å from the empty site"], "atoms_between_sites": ["Mo"], "element_of_the_empty_site": "Si", "emptiest_Si_site_before_it_was_emptied": {"neighbours_A": {"Si": [2.58, 2.63, 2.63, 2.63, 2.63, 3.2, 3.2, 3.2, 3.2], "Mo": [2.6, 2.6, 2.6, 2.6, 2.62]}, "next_atom_beyond_those_A": 4.11, "Voronoi_volume_A3": 13.4}, "nearest_atom_to_that_site_now_A": 2.28, "over_the_lowest_form_eV": {"r²SCAN": 5.22}}], "main_hops": [{"hop": 1, "between_forms": ["C", "A"], "atoms_that_move_A": [["Si", 1.94], ["Si", 1.9]], "Si_at_the_top": {"neighbours_A": {"Mo": [2.4, 2.47, 2.79, 2.79], "Si": [2.55, 2.55, 2.62, 2.74, 2.74, 2.98, 3.05]}, "next_atom_beyond_those_A": 3.7, "Voronoi_volume_A3": 15.0, "Bader_charge_e": 0.01}, "top": "Its higher end, as no barrier was found between the two.", "top_over_its_two_ends_eV": {"r²SCAN": [0.0, 2.91]}, "top_over_the_lowest_form_eV": {"r²SCAN": 2.91}}, {"hop": 2, "between_forms": ["H", "G"], "atoms_that_move_A": [["Si", 1.85]], "Si_at_the_top": {"neighbours_A": {"Si": [2.39, 2.46, 2.56, 2.6, 2.83, 2.93, 2.97], "Mo": [2.41, 2.78]}, "next_atom_beyond_those_A": 3.01, "Voronoi_volume_A3": 15.1, "Bader_charge_e": -0.02}, "top": "Its higher end, as no barrier was found between the two.", "top_over_its_two_ends_eV": {"r²SCAN": [0.0, 0.44]}, "top_over_the_lowest_form_eV": {"r²SCAN": 5.22}}, {"hop": 3, "between_forms": ["C", "G"], "atoms_that_move_A": [["Mo", 1.94], ["Si", 1.81], ["Si", 1.13]], "Mo_at_the_top": {"neighbours_A": {"Si": [2.36, 2.44, 2.49, 2.56, 2.6]}, "next_atom_beyond_those_A": 2.88, "Voronoi_volume_A3": 16.5, "Bader_charge_e": 0.24}, "top_over_its_two_ends_eV": {"r²SCAN": [3.0, 1.12]}, "top_over_the_lowest_form_eV": {"r²SCAN": 5.9}}], "lowest_route_in_any_direction": {"hops_in_a_repeat": 6, "repeat_A": 3.2, "highest_hop": 3, "migration_barrier_eV": {"r²SCAN": 5.9, "PBEsol": 5.62, "RPBE": 5.33}}}], "at_the_interface": [{"defect": "the Mo vacancy", "searched": {"PET-MAD": {"starts": 797, "forms": 330, "paths": 786}, "r²SCAN": {"forms": 45, "paths": 9, "further_tops_looked_at": 10}}, "forms": [{"form": "A", "emptiest_Mo_site_before_it_was_emptied": {"height_A": -1.4, "neighbours_A": {"Si": [2.48, 2.5, 2.53, 2.53, 2.57, 2.59, 2.66, 2.67], "Ti": [2.78]}, "next_atom_beyond_those_A": 3.11, "Voronoi_volume_A3": 13.8}, "nearest_atom_to_that_site_now_A": 2.31, "over_the_lowest_form_eV": {"r²SCAN": 0.0}}, {"form": "B", "antisites": ["Si on Mo, 2.5 Å from the empty site"], "element_of_the_empty_site": "Si", "emptiest_Si_site_before_it_was_emptied": {"height_A": -1.31, "neighbours_A": {"Mo": [2.53, 2.58, 2.6, 2.63], "Si": [2.57, 2.58, 2.58, 2.78], "N": [2.74], "Ti": [2.79]}, "next_atom_beyond_those_A": 3.1, "Voronoi_volume_A3": 13.9}, "nearest_atom_to_that_site_now_A": 2.44, "over_the_lowest_form_eV": {"r²SCAN": 0.1}}, {"form": "C", "emptiest_Mo_site_before_it_was_emptied": {"height_A": -1.22, "neighbours_A": {"Si": [2.59, 2.6, 2.6, 2.6, 2.6, 2.64, 2.68, 2.68], "N": [2.62]}, "next_atom_beyond_those_A": 2.96, "Voronoi_volume_A3": 14.1}, "nearest_atom_to_that_site_now_A": 2.5, "over_the_lowest_form_eV": {"r²SCAN": 0.16}}, {"form": "D", "emptiest_Mo_site_before_it_was_emptied": {"height_A": -1.4, "neighbours_A": {"Si": [2.48, 2.5, 2.53, 2.53, 2.57, 2.59, 2.66, 2.67], "Ti": [2.78]}, "next_atom_beyond_those_A": 3.11, "Voronoi_volume_A3": 13.8}, "nearest_atom_to_that_site_now_A": 2.24, "over_the_lowest_form_eV": {"r²SCAN": 0.17}}, {"form": "E", "antisites": ["Si on Mo, 4.5 Å from the empty site"], "atoms_between_sites": ["Mo", "Si", "Si"], "element_of_the_empty_site": "Mo", "emptiest_Mo_site_before_it_was_emptied": {"height_A": -1.22, "neighbours_A": {"Si": [2.59, 2.6, 2.6, 2.6, 2.6, 2.64, 2.68, 2.68], "N": [2.62]}, "next_atom_beyond_those_A": 2.96, "Voronoi_volume_A3": 14.1}, "nearest_atom_to_that_site_now_A": 1.99, "over_the_lowest_form_eV": {"r²SCAN": 0.18}}, {"form": "F", "emptiest_Mo_site_before_it_was_emptied": {"height_A": -1.22, "neighbours_A": {"Si": [2.59, 2.6, 2.6, 2.6, 2.6, 2.64, 2.68, 2.68], "N": [2.62]}, "next_atom_beyond_those_A": 2.96, "Voronoi_volume_A3": 14.1}, "nearest_atom_to_that_site_now_A": 2.46, "over_the_lowest_form_eV": {"r²SCAN": 0.21}}, {"form": "G", "emptiest_Mo_site_before_it_was_emptied": {"height_A": -1.22, "neighbours_A": {"Si": [2.59, 2.6, 2.6, 2.6, 2.6, 2.64, 2.68, 2.68], "N": [2.62]}, "next_atom_beyond_those_A": 2.96, "Voronoi_volume_A3": 14.1}, "nearest_atom_to_that_site_now_A": 2.46, "over_the_lowest_form_eV": {"r²SCAN": 0.27}}, {"form": "H", "antisites": ["Si on Mo, 2.6 Å from the empty site"], "atoms_between_sites": ["Si", "Si"], "element_of_the_empty_site": "Si", "emptiest_Si_site_before_it_was_emptied": {"height_A": -1.26, "neighbours_A": {"Si": [2.48, 2.6, 2.61, 2.78, 3.14, 3.24], "Mo": [2.58, 2.6, 2.61, 2.67], "Ti": [2.68, 2.89], "N": [2.94, 3.1]}, "next_atom_beyond_those_A": 3.81, "Voronoi_volume_A3": 13.6}, "nearest_atom_to_that_site_now_A": 2.03, "over_the_lowest_form_eV": {"r²SCAN": 0.33}}], "main_hops": [], "lowest_route_along_[-111]": "None was finished.", "lowest_route_along_the_normal_to_[-111]": "None was finished."}], "no_result": "These searches give no migration barrier along the interface.", "run_times": ["search for forms and paths on the learned potential PET-MAD (203 atoms): 22,585 s on 16 vCPUs (AMD EPYC).", "r²SCAN relaxations of forms, paths and saddles in the DFT code, 81 runs (80 to 203 atoms): 181 to 30,206 s each on 8 vCPUs (AMD EPYC, AMD EPYC 9755, Intel Xeon, Intel Xeon 6975P-C).", "search for forms and paths on the learned potential PET-MAD, 14 runs (80 to 203 atoms): 31 to 3,882 s each on 8 vCPUs (AMD EPYC, Intel Xeon).", "r²SCAN single point, with a search for lower electronic states, in the DFT code, 8 runs (203 atoms): 54 to 61 s each on one H100.", "PBEsol stresses of the perfect crystal, for its lattice, in the DFT code (3 atoms): 20 s on 16 vCPUs (AMD EPYC).", "PBEsol single point, with a search for lower electronic states, in the DFT code, 2 runs (203 to 204 atoms): 29 to 30 s each on one H100.", "RPBE stresses of the perfect crystal, for its lattice, in the DFT code (3 atoms): 19 s on 16 vCPUs (AMD EPYC).", "RPBE single point, with a search for lower electronic states, in the DFT code (203 atoms): 32 s on one H100.", "r²SCAN single point, with a search for lower electronic states, in the DFT code (204 atoms): 56 s on one H200.", "RPBE single point, with a search for lower electronic states, in the DFT code (204 atoms): 26 s on one H200.", "r²SCAN single point, with a search for lower electronic states, in the DFT code, 10 runs (80 to 81 atoms): 356 to 582 s each on 8 vCPUs (AMD EPYC, Intel Xeon).", "PBEsol single point, with a search for lower electronic states, in the DFT code, 3 runs (80 to 81 atoms): 178 to 259 s each on 8 vCPUs (AMD EPYC).", "RPBE single point, with a search for lower electronic states, in the DFT code, 3 runs (80 to 81 atoms): 181 to 250 s each on 8 vCPUs (AMD EPYC)."]}